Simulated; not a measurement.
{"formula": "Ca5Bi3O12", "space_group": "P-62m", "property": "orbital make-up of the electronic states", "method": {"name": "r²SCAN, with Löwdin's projections of the states", "program": "our DFT code", "known_error": "In our tests on 61 crystals, our DFT code and VASP agreed within 0.05 eV on a centre and 1 point on a share nine times in ten, but another choice of orbitals often changes a share by 10 to 60% of itself, and typically moves a centre by 0.1 eV, or by 0.3 for an early metal's d and 0.7 for a metal's p."}, "notes": ["Our DFT code projects the states on free atoms' orbitals, made orthogonal by Löwdin's method, and our own script averages over energy, so counts and shares are approximate.", "A shell's centre is the mean energy of the middle 80% of its filled states, over all its element's atoms, and its marks are the means around their 10% and 90% points. Its count includes its share of the bonds, so a formally empty shell has one too.", "What a shell has below the lowest energy that is counted, as in the 2s bands of N, O and F, is left out, so its count can be short.", "Energies are from the Fermi level, and states are counted down to −12 eV, or −17 for Bi 6s. A shell may have gaps between its marks, so its centre is a mean and needn't be a level. Weight in a distant band can pull a mark far out, and the centre too.", "Densities of states are of both spins, and are converged to about 5%, except beside narrow peaks and in dips. Those at the Fermi level are averaged over about 0.1 eV, so beside a steep edge they take in its tail.", "The rest of the states lies in shells that aren't named, such as most elements' outer s, or in no orbital, as between the atoms. Most metals' empty p shells aren't projected on, so their neighbours' counts and shares take in part of that weight.", "The empty d shell of Ca is projected on for the shares, and not for the counts.", "The d shell of Ca is wide enough to take in part of the neighbours' states, so its weight at the Fermi level can be too high.", "These states are calculated without spin–orbit coupling, which would split Bi 6p."], "caution": "The crystal's structure or ground state is in some doubt; see the notes after the results.", "structure": {"cell": {"a": 9.691, "c": 3.401}, "sites": [["Ca", "2c", "1/3", "2/3", 0], ["Ca", "3f", 0.2857, 0, 0], ["Bi", "3g", 0.6618, 0, 0.5], ["O", "3f", 0.5239, 0, 0], ["O", "3f", 0.807, 0, 0], ["O", "6k", 0.1989, 0.4489, 0.5]], "relaxed_in": "r²SCAN", "starting_structure": "a guess, made by putting other elements into another crystal's structure, and relaxing or resizing it with learned potentials"}, "values": {"filled_shells": {"Bi 6s": {"electrons_per_atom": 1.1, "centre_eV": -10.59, "lower_mark_eV": -11.4, "upper_mark_eV": -6.3}, "Bi 6p": {"electrons_per_atom": 1.2, "centre_eV": -5.84, "lower_mark_eV": -6.6, "upper_mark_eV": -4.7}, "O 2p": {"electrons_per_atom": 5.1, "centre_eV": -3.91, "lower_mark_eV": -6.2, "upper_mark_eV": -2.8}}, "states_at_the_fermi_level_per_eV_per_atom": 0.14, "mean_states_per_eV_per_atom_in_ranges_from_the_fermi_level": {"−1.5 to 0 eV": 0.033, "−0.3 to 0 eV": 0.084, "0 to 0.3 eV": 0.2, "0 to 1.5 eV": 0.17}, "shares_at_the_fermi_level_percent": {"O 2p": 62, "Bi 6s": 27, "Ca 3d": 2, "Bi 6p": 1, "the rest": 8}, "states_at_the_fermi_level_per_eV_per_atom_of_its_element": {"Ca 3d": 0.013, "Bi 6s": 0.24, "Bi 6p": 0.007, "O 2p": 0.14}}, "ground_state": {"method": "r²SCAN", "program": "our DFT code", "energy_above_hull_meV_per_atom": 7, "magnetic_order": "none"}, "notes_on_the_results": {"notes": ["Within 1.5 eV of the Fermi level the density of states, per eV and atom and averaged over about 0.1 eV, is highest (0.35) at +0.55 eV. It stays above half of that from +0.03 to +0.88 eV. Unaveraged, it is under 0.002, as in a gap or a very light band, from about −2.53 to −1.23 eV.", "The remaining notes are on the crystal's structure and ground state.", "By the formula's charges, its Bi has a partly filled s shell, so in the real crystal those ions may split into two valences and open a gap. In our tests BaBiO₃, SrBiO₃ and BiO₂ were metals with one Bi site, but had gaps in lower forms with two."]}, "run_times": {"this_property": ["Our DFT code, r²SCAN single point with density of states, 2 runs (20 atoms, 250 k-points, 1,216-point k-mesh for the density of states): 35 to 36 s each on 16 vCPUs (AMD EPYC).", "Of these, the runs added for the analysis of the shells (methods run: r²SCAN) used 9.3 vCPU-minutes.", "Of these, the runs added for the analysis of the Fermi level (methods run: r²SCAN) used 9.6 vCPU-minutes.", "A calculation may also rest on runs that weren't added for it."]}}